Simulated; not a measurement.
{"formula": "Ra2Cd2P3", "space_group": "C2/m", "property": "electric field gradients and quadrupole couplings", "method": {"name": "r²SCAN+rVV10", "program": "dft", "known_error": "In our tests on 74 crystals, 83 quadrupole couplings of various elements lay typically 10% from the measured ones, and within 25% four times in five, though small ones can be far off."}, "notes": ["The gradients are for atoms at rest. Vzz is the tensor's principal value of largest size. A site's number counts its element's sites in the structure's order.", "We haven't compared a gradient at Ra1 and Ra2 with measurement, so the known error doesn't cover it.", "The values leave out spin–orbit coupling.", "The remaining notes are on the crystal's structure and ground state.", "Nearly all the compounds of Ra from which the hull is built are copies of like elements' compounds, so a missing competing phase is likelier than usual."], "caution": "Some of these results are doubtful; see the notes after them.", "values": {"sites": {"Ra1": {"Vzz_1e21_V_per_m2": 12.3, "asymmetry": 0.59}, "Ra2": {"Vzz_1e21_V_per_m2": -15.3, "asymmetry": 0.38}, "Cd1": {"Vzz_1e21_V_per_m2": 8.18, "asymmetry": 0.33, "Vzz_axis": "towards a neighbouring P"}, "Cd2": {"Vzz_1e21_V_per_m2": 7.79, "asymmetry": 0.13, "Vzz_axis": "towards a neighbouring P"}, "P1": {"Vzz_1e21_V_per_m2": -2.18, "asymmetry": 0.13}, "P2": {"Vzz_1e21_V_per_m2": -3.1, "asymmetry": 0.81}, "P3": {"Vzz_1e21_V_per_m2": 10.8, "asymmetry": 0.72}}}, "structure": {"cell": {"a": 17.337, "b": 4.493, "c": 12.662, "beta": 126.8}, "sites": [["Ra", "4i", 0.1115, 0, 0.4555], ["Ra", "4i", 0.2276, 0, 0.8292], ["Cd", "4i", 0.0892, 0, 0.1475], ["Cd", "4i", 0.4607, 0, 0.1821], ["P", "4i", 0.1102, 0, 0.9566], ["P", "4i", 0.3539, 0, 0.7114], ["P", "4i", 0.4372, 0, 0.3911]], "relaxed_in": "r²SCAN+rVV10", "starting_structure": "a guess, made by putting other elements into another crystal's structure, with its cell estimated from like compounds, by learned potentials and a fit to DFT's volumes"}, "ground_state": {"method": "r²SCAN+rVV10", "program": "dft", "energy_above_hull_meV_per_atom": 3, "magnetic_order": "none"}, "notes_on_the_results": {"notes": ["Where the asymmetry is near 1, Vzz's sign and axis say little.", "The remaining notes are on the crystal's structure and ground state.", "In r²SCAN+rVV10, a gap as narrow as this crystal's is often half the real one, or less."]}, "run_times": {"this_property": ["r²SCAN+rVV10 single point with electric field gradients (14 atoms, 108 k-points): 19 s on 16 vCPUs (Intel Xeon)."]}}